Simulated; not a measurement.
{"material": "C2/m As₂Te₃(001) on F-43m ZnS(100)", "family": "junctions of semiconductors and insulators", "design": {"substrate": "ZnS", "film": "As2Te3", "fit": 1}, "method": "One abrupt interface between two stoichiometric slabs in vacuum, at 0 K, with the film strained to the substrate. Indices are on the axes of each space group's standard setting. Each crystal was relaxed beforehand in r²SCAN+rVV10 in VASP. The learned potential PET-MAD ranked its faces and endings, and with D3 chose the arrangement, and but for magnetic metals and some other magnets set the film's thinning and inner displacements and each slab's far face, which DFT holds as they are. r²SCAN+rVV10 in our DFT code (PAW, 480 eV, dipole correction) relaxed up to 6 Å on each side of the interface, and the same atoms of each slab alone, for up to three pairs of endings. The values are those of the pair with the highest work of separation less the cost of its two cuts, which is the potential's less what the bare slabs gain in DFT. Band edges are those of the unstrained bulk crystals in HSE06, plus any spin–orbit shift from r²SCAN in VASP, lined up by the atoms' potentials in each slab's middle, and followed to the interface along any field there.", "check_against_measurements": {"summary": "The valence offsets were compared with published measurements on 103 pairs, whatever face was measured, and the conduction offsets on 40, many of them derived from measured gaps. They were 0.91 and 0.93 eV off (root mean square). Half of the valence offsets were within 0.38 eV, but 19 missed by over 1 eV, and the worst by 3.9 eV. Sorted afterwards, those with a face that is said to be made neutral by a partly filled plane, or with a warning of a field, did no better than predicting no change, and those with a gap of over 6 eV were about 1.2 eV off. The work and the dipole are unchecked. About a fifth of the library was added after this comparison: most of its magnets, ordered alloys and semimetals, every crystal of over 24 atoms, and those with Pr, Nd or a noble gas.", "properties": {"valence offset": {"bar": "missed, with a mean error in a change of 0.92 eV, against a bar of 0.35 and 1.76 for predicting no change", "least_change_taken_as_resolved": "0.95 eV"}, "conduction offset": {"bar": "missed, with a mean error in a change of 0.70 eV, against a bar of 0.35 and 1.42 for predicting no change", "least_change_taken_as_resolved": "0.95 eV"}}}, "known_limit": "Our DFT code often warns that a k-mesh, which is shifted off Γ, lacks the crystal's symmetry. For 107 bulk crystals with that warning, the HSE06 gaps were within 0.1 eV of VASP's. Its effect on the slabs is untested.", "warnings": ["Spin–orbit coupling may close or invert As₂Te₃'s gap, which these edges don't allow for, so they may be out by a few tenths of an eV.", "Nothing tests how far the two crystals would react in time, or whether this interface could be grown. Other faces, endings or oxygen contents can give very different values."], "caution": "Some of these results are doubtful; see the notes after them.", "substrate": {"formula": "ZnS", "space_group": "F-43m", "lattice_lengths_A": [5.37, 5.37, 5.37], "face": "(100)", "cells_in_the_ending": 2, "outer_planes_before_relaxing": "Zn, S₂ at 1.3 Å, Zn₂ at 2.7 Å", "on_the_relaxed_bare_face": "each element's outermost atom lies at a depth of 0.0 Å for Zn and 0.2 Å for S", "hse06_gap_eV": 3.4, "r2scan_rvv10_gap_without_spin_orbit_coupling_eV": 2.7, "spin_orbit_coupling_included": true, "bare_ionisation_energy_eV": 6.29, "bare_electron_affinity_eV": 2.89}, "film": {"formula": "As2Te3", "space_group": "C2/m", "lattice_lengths_A": [14.653, 4.022, 10.022], "face": "(001)", "cells_in_the_ending": 1, "outer_planes_before_relaxing": "As, Te at 1.0 Å, Te at 1.5 Å, As at 3.0 Å", "on_the_relaxed_bare_face": "each element's outermost atom lies at a depth of 0.0 Å for As and 0.9 Å for Te", "note": "The lattice lengths are the unstrained crystal's, and the bare levels the strained film's.", "hse06_gap_eV": 0.67, "r2scan_rvv10_gap_without_spin_orbit_coupling_eV": 0.57, "spin_orbit_coupling_included": true, "bare_ionisation_energy_eV": 4.87, "bare_electron_affinity_eV": 4.21}, "fit": "3 cells of As₂Te₃(001) on 6 of ZnS(100), with [1-10] along [01-1], in 86.5 Å² and 174 atoms; the film is strained by +1.8% and −3.8% in the plane and +1.1% along its normal", "values": {"valence_offset_eV": 0.71, "conduction_offset_eV": -2.03, "work_of_separation_J_per_m2": 0.4, "shortest_distance_across_A": 2.64, "interface_dipole_eV": -0.71, "alignment": "straddling (type I), with the lower conduction edge in As₂Te₃ and the higher valence edge in As₂Te₃"}, "standard_errors": {}, "definitions": {"valence_offset_eV": "The film's valence edge less the substrate's.", "conduction_offset_eV": "The film's conduction edge less the substrate's.", "work_of_separation_J_per_m2": "The energy to part the interface into two relaxed slabs, with the film still strained.", "shortest_distance_across_A": "The shortest distance between an atom of the substrate and one of the film.", "interface_dipole_eV": "How far joining raises the film's levels against the substrate's, from where a common vacuum level puts them."}, "search": ["the learned potential PET-MAD, with D3's dispersion, relaxed 32 placings of 2 pairs of endings, and has a work of separation of 0.45 J/m² for this one", "ZnS(100) is made neutral by a partly filled outer plane, and ends, before relaxing and in 2 cells of its face, in Zn, S₂ at 1.3 Å, Zn₂ at 2.7 Å", "As₂Te₃ ends, before relaxing and in one cell of its face, in As, Te at 1.0 Å, Te at 1.5 Å, As at 3.0 Å"], "other_endings": ["in the same DFT with ZnS ending in S, Zn₂ at 1.3 Å, S₂ at 2.7 Å, which ranks 0.50 J/m² behind: valence offset +3.05 eV, conduction offset +0.31 eV, dipole −0.16 eV and work of separation 0.19 J/m², with a bare ionisation energy of 8.09 eV for ZnS and As–S nearest across (its joined cell's furthest atom, of S, moved 0.53 Å)"], "bonding": "shortest distance across 2.64 Å (As–Zn, the film's atom first); contacts within 1.17 times their covalent radii and 0.7 Å of both atoms' shortest: As–Zn 1.2 per nm² at 2.64 Å, Te–Zn 2.3 per nm² at 2.70–2.73 Å", "structure": {"cell_A": [[0.0, 7.595, 0.0], [-11.392, -3.798, 0.0], [0.0, 0.0, 61.44]], "symbols": "Zn S S Zn Zn S S Zn Zn S S Zn Zn S S Zn Zn S S Zn Zn S S Zn Zn S S Zn Zn S S Zn Zn S S Zn Zn S S Zn Zn S S Zn Zn S S Zn Zn S S Zn Zn S S Zn Zn S S Zn Zn S S Zn Zn S S Zn Zn S S Zn Zn S S Zn Zn S S Zn Zn S S Zn As Te Te As Te Te As Te Te As As Te Te As Te Te As Te Te As As Te Te As Te Te As Te Te As As Te Te As Te Te As Te Te As As Te Te As Te Te As Te Te As As Te Te As Te Te As Te Te As As Te Te As Te Te As Te Te As As Te Te As Te Te As Te Te As As Te Te As Te Te As Te Te As", "substrate_atoms": 84, "positions_from_the_learned_potential_A": [[-5.7, 1.9, 6.92], [-7.81, 1.9, 7.12], [-7.39, -1.9, 7.12], [-7.6, 0.0, 8.51], [-7.6, 3.8, 8.51], [-5.7, 3.78, 9.86], [-9.5, 3.82, 9.86], [-5.7, 1.9, 11.22], [-9.49, 1.9, 11.2], [-7.6, 1.9, 12.54], [-7.6, -1.9, 12.54], [-11.39, 3.8, 13.88], [-7.6, 3.8, 13.88], [-5.7, 3.8, 15.23], [-9.49, 3.8, 15.23], [-5.7, 1.9, 16.57], [-9.49, 1.9, 16.57], [-7.6, 1.9, 17.91], [-7.6, -1.9, 17.91], [-11.38, 3.8, 19.25], [-7.57, 3.8, 19.25], [-5.7, 3.82, 20.64], [-9.47, 3.72, 20.57], [-9.47, -2.01, 21.94], [-9.47, 1.82, 21.92], [-7.64, 1.48, 23.29], [-7.59, -2.14, 23.36], [-7.94, 3.41, 24.31], [-9.5, -1.9, 6.92], [-0.21, 1.9, 7.12], [-11.19, 1.9, 7.12], [-0.0, 0.0, 8.51], [-0.0, 3.8, 8.51], [-9.5, -0.01, 9.86], [-1.9, 3.82, 9.86], [-9.49, -1.9, 11.22], [-1.9, 1.9, 11.2], [-0.0, 1.9, 12.54], [0.0, 5.7, 12.54], [-3.8, 3.8, 13.88], [0.0, 3.8, 13.88], [-9.49, 0.0, 15.23], [-1.9, 3.8, 15.23], [-9.49, -1.9, 16.57], [-1.9, 1.9, 16.57], [0.0, 1.9, 17.91], [0.0, 5.7, 17.91], [-3.81, 3.8, 19.27], [-11.39, -0.0, 19.25], [-9.5, -0.09, 20.59], [-1.89, 3.89, 20.59], [-1.86, 5.82, 21.93], [-1.96, 1.96, 21.9], [-0.02, 1.7, 23.26], [-11.35, 2.12, 23.29], [-0.16, 3.82, 23.67], [-1.9, 5.7, 6.92], [-4.01, 5.7, 7.12], [-3.59, 1.9, 7.12], [-3.8, 3.8, 8.51], [-3.8, 0.0, 8.51], [-1.9, -0.01, 9.86], [-5.7, 0.02, 9.86], [-1.9, 5.7, 11.22], [-5.7, -1.9, 11.2], [-3.8, 5.7, 12.54], [-3.8, 1.9, 12.54], [-7.6, -0.0, 13.88], [-3.8, 0.0, 13.88], [-1.9, 0.0, 15.23], [-5.7, 0.0, 15.23], [-1.9, 5.7, 16.57], [-5.7, -1.9, 16.57], [-3.8, 5.7, 17.91], [-3.8, 1.9, 17.91], [-7.59, -0.01, 19.27], [-3.83, -0.0, 19.25], [-1.91, 0.07, 20.54], [-5.7, -0.01, 20.63], [-5.75, 1.9, 21.99], [-5.62, 5.71, 22.03], [-3.7, 5.84, 23.37], [-3.83, 2.27, 23.25], [-3.48, 0.3, 24.17], [-1.39, 4.37, 54.52], [-0.64, 6.71, 53.65], [-11.21, -1.07, 53.07], [-2.84, 6.58, 51.68], [-2.12, 1.37, 50.54], [-1.24, 4.98, 49.92], [-0.54, 7.39, 48.79], [-11.17, -1.51, 47.31], [-2.72, -0.44, 46.85], [-2.01, 1.88, 45.8], [-1.19, 5.24, 44.54], [-0.48, -0.03, 43.5], [-11.02, -0.22, 43.03], [-2.66, -0.26, 41.55], [-1.92, 2.13, 40.42], [-1.07, 5.76, 39.82], [-0.33, 0.57, 38.69], [-10.96, -0.74, 37.2], [-2.51, 0.33, 36.74], [-1.8, 2.64, 35.7], [-0.98, 6.01, 34.43], [-0.27, 0.74, 33.4], [-3.21, 5.61, 32.93], [-2.45, 0.51, 31.45], [-1.71, 2.88, 30.26], [-0.85, 6.55, 29.75], [-0.08, 1.41, 28.69], [-10.88, 0.15, 27.21], [-2.32, 1.0, 26.55], [-1.66, 3.44, 25.77], [-5.18, 5.64, 54.52], [-4.44, 0.38, 53.65], [-3.61, 3.99, 53.07], [-6.64, 0.25, 51.68], [-5.92, 2.64, 50.54], [-5.04, -1.35, 49.92], [-4.33, 1.07, 48.79], [-3.57, 3.55, 47.31], [-6.52, 0.83, 46.85], [-5.81, 3.14, 45.8], [-4.98, -1.09, 44.54], [-4.28, 1.23, 43.5], [-3.42, 4.84, 43.03], [-6.45, 1.0, 41.55], [-5.72, 3.4, 40.42], [-4.86, -0.57, 39.82], [-4.12, 1.83, 38.69], [-3.36, 4.32, 37.2], [-6.31, 1.6, 36.74], [-5.6, 3.91, 35.7], [-4.77, -0.32, 34.43], [-4.07, 2.0, 33.4], [-7.01, -0.72, 32.93], [-6.24, 1.77, 31.45], [-5.5, 4.15, 30.27], [-4.67, 0.16, 29.72], [-4.0, 2.53, 28.53], [-3.16, 5.14, 27.2], [-6.11, 2.5, 26.56], [-5.33, 4.9, 25.67], [-8.98, -0.69, 54.52], [-8.24, 1.64, 53.65], [-7.41, -2.34, 53.07], [-10.43, 1.52, 51.68], [-9.72, 3.9, 50.54], [-8.84, -0.08, 49.92], [-8.13, 2.33, 48.79], [-7.37, 4.82, 47.31], [-10.32, 2.09, 46.85], [-9.61, -3.19, 45.8], [-8.78, 0.18, 44.54], [-8.07, 2.5, 43.5], [-7.22, -1.49, 43.03], [-10.25, 2.27, 41.55], [-9.52, -2.93, 40.42], [-8.66, 0.7, 39.82], [-7.92, 3.1, 38.69], [-7.16, -2.01, 37.2], [-10.11, 2.86, 36.74], [-9.4, -2.42, 35.7], [-8.57, 0.95, 34.43], [-7.86, 3.27, 33.4], [-10.81, 0.55, 32.93], [-10.04, 3.04, 31.45], [-9.33, -2.12, 30.3], [-8.47, 1.51, 29.64], [-7.75, 3.87, 28.42], [-6.93, -1.07, 27.13], [-9.75, 3.86, 26.29], [-9.05, -1.29, 25.53]], "relaxed_positions_A": [[-5.7, 1.9, 6.92], [-7.81, 1.9, 7.12], [-7.39, -1.9, 7.12], [-7.6, 0.0, 8.51], [-7.6, 3.8, 8.51], [-5.7, 3.78, 9.86], [-9.5, 3.82, 9.86], [-5.7, 1.9, 11.22], [-9.49, 1.9, 11.2], [-7.6, 1.9, 12.54], [-7.6, -1.9, 12.54], [-11.39, 3.8, 13.88], [-7.6, 3.8, 13.88], [-5.7, 3.8, 15.23], [-9.49, 3.8, 15.23], [-5.7, 1.9, 16.57], [-9.49, 1.9, 16.57], [-7.6, 1.9, 17.91], [-7.6, -1.9, 17.91], [-11.39, 3.8, 19.25], [-7.57, 3.8, 19.25], [-5.7, 3.82, 20.64], [-9.48, 3.72, 20.56], [-9.49, -1.99, 21.91], [-9.47, 1.82, 21.92], [-7.63, 1.48, 23.31], [-7.6, -2.1, 23.33], [-8.03, 3.45, 24.19], [-9.5, -1.9, 6.92], [-0.21, 1.9, 7.12], [-11.19, 1.9, 7.12], [-0.0, 0.0, 8.51], [-0.0, 3.8, 8.51], [-9.5, -0.01, 9.86], [-1.9, 3.82, 9.86], [-9.49, -1.9, 11.22], [-1.9, 1.9, 11.2], [0.0, 1.9, 12.54], [0.0, 5.7, 12.54], [-3.8, 3.8, 13.88], [0.0, 3.8, 13.88], [-9.49, 0.0, 15.23], [-1.9, 3.8, 15.23], [-9.49, -1.9, 16.57], [-1.9, 1.9, 16.57], [0.0, 1.9, 17.91], [0.0, 5.7, 17.91], [-3.82, 3.8, 19.27], [-11.4, -0.0, 19.25], [-9.5, -0.08, 20.58], [-1.9, 3.89, 20.6], [-1.86, 5.82, 21.93], [-1.98, 1.97, 21.9], [-0.02, 1.69, 23.25], [-11.36, 2.13, 23.3], [-0.16, 3.81, 23.64], [-1.9, 5.7, 6.92], [-4.01, 5.7, 7.12], [-3.59, 1.9, 7.12], [-3.8, 3.8, 8.51], [-3.8, 0.0, 8.51], [-1.9, -0.01, 9.86], [-5.7, 0.02, 9.86], [-1.9, 5.7, 11.22], [-5.7, -1.9, 11.2], [-3.8, 5.7, 12.54], [-3.8, 1.9, 12.54], [-7.6, 0.0, 13.88], [-3.8, 0.0, 13.88], [-1.9, 0.0, 15.23], [-5.7, 0.0, 15.23], [-1.9, 5.7, 16.57], [-5.7, -1.9, 16.57], [-3.8, 5.7, 17.91], [-3.8, 1.9, 17.91], [-7.58, -0.0, 19.26], [-3.83, -0.0, 19.25], [-1.92, 0.08, 20.56], [-5.7, 0.0, 20.63], [-5.75, 1.91, 22.0], [-5.61, 5.72, 22.01], [-3.71, 5.84, 23.38], [-3.83, 2.28, 23.28], [-3.48, 0.3, 24.18], [-1.36, 4.4, 54.51], [-0.62, 6.73, 53.64], [-11.18, -1.05, 53.06], [-2.81, 6.6, 51.67], [-2.1, 1.39, 50.53], [-1.22, 5.0, 49.91], [-0.51, 7.42, 48.78], [-11.14, -1.49, 47.3], [-2.7, -0.42, 46.84], [-1.99, 1.9, 45.79], [-1.16, 5.26, 44.53], [-0.45, -0.01, 43.5], [-10.99, -0.2, 43.02], [-2.63, -0.24, 41.54], [-1.9, 2.16, 40.41], [-1.04, 5.79, 39.81], [-0.3, 0.59, 38.68], [-10.94, -0.72, 37.2], [-2.49, 0.35, 36.73], [-1.78, 2.67, 35.69], [-0.95, 6.03, 34.43], [-0.24, 0.76, 33.39], [-3.19, 5.63, 32.92], [-2.42, 0.53, 31.44], [-1.7, 2.92, 30.31], [-0.84, 6.58, 29.75], [-0.08, 1.48, 28.74], [-10.86, 0.15, 27.23], [-2.32, 0.94, 26.57], [-1.65, 3.4, 25.78], [-5.16, 5.66, 54.51], [-4.42, 0.4, 53.64], [-3.59, 4.01, 53.06], [-6.61, 0.28, 51.67], [-5.9, 2.66, 50.53], [-5.01, -1.32, 49.91], [-4.31, 1.09, 48.78], [-3.55, 3.57, 47.3], [-6.5, 0.85, 46.84], [-5.78, 3.16, 45.79], [-4.96, -1.07, 44.53], [-4.25, 1.25, 43.5], [-3.4, 4.86, 43.02], [-6.43, 1.02, 41.54], [-5.69, 3.42, 40.41], [-4.84, -0.54, 39.81], [-4.1, 1.86, 38.68], [-3.34, 4.34, 37.2], [-6.29, 1.62, 36.73], [-5.58, 3.93, 35.69], [-4.75, -0.3, 34.43], [-4.04, 2.02, 33.39], [-6.98, -0.7, 32.92], [-6.22, 1.79, 31.44], [-5.48, 4.13, 30.23], [-4.67, 0.16, 29.77], [-4.03, 2.5, 28.52], [-3.17, 5.07, 27.19], [-6.11, 2.37, 26.64], [-5.35, 4.76, 25.67], [-8.96, -0.67, 54.51], [-8.22, 1.67, 53.64], [-7.39, -2.32, 53.06], [-10.41, 1.54, 51.67], [-9.69, 3.92, 50.53], [-8.81, -0.06, 49.91], [-8.11, 2.35, 48.78], [-7.35, 4.84, 47.3], [-10.29, 2.11, 46.84], [-9.58, -3.17, 45.79], [-8.76, 0.2, 44.53], [-8.05, 2.52, 43.5], [-7.19, -1.47, 43.02], [-10.23, 2.29, 41.54], [-9.49, -2.91, 40.41], [-8.64, 0.72, 39.81], [-7.9, 3.12, 38.68], [-7.14, -1.99, 37.2], [-10.08, 2.88, 36.73], [-9.37, -2.4, 35.69], [-8.55, 0.97, 34.43], [-7.84, 3.29, 33.39], [-10.78, 0.57, 32.92], [-10.02, 3.06, 31.44], [-9.27, -2.12, 30.29], [-8.48, 1.5, 29.67], [-7.73, 3.83, 28.41], [-6.84, -1.15, 27.15], [-9.73, 3.89, 26.24], [-9.01, -1.25, 25.55]], "largest_force_eV_per_A": 0.032}, "notes_on_the_results": {"warnings": ["ZnS's bare levels, and so the dipole, are those of its partly filled plane, and may be far from a real surface's. So may the line-up, where the crystals hardly bond."]}, "run_times": ["structure search with the learned potential PET-MAD and D3 (174 atoms): 317 s on 16 vCPUs (AMD EPYC).", "r²SCAN+rVV10 potentials and edges of a bulk crystal in our DFT code, 2 runs (2 to 10 atoms): 4 to 6 s each on 16 vCPUs (AMD EPYC).", "HSE06 band edges of a bulk crystal in our DFT code, 2 runs (2 to 10 atoms): 9 to 19 s each on 16 vCPUs (AMD EPYC, Intel Xeon).", "r²SCAN+rVV10 relaxation of a slab in our DFT code, 5 runs (84 to 174 atoms): 70 to 637 s each on 16 vCPUs (AMD EPYC).", "r²SCAN+rVV10 single point of a slab in our DFT code, 5 runs (84 to 174 atoms): 70 to 417 s each on 16 vCPUs (AMD EPYC, Intel Xeon)."]}